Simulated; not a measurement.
{"property": "how strain changes a point defect's energies", "host": "wurtzite GaN", "formula": "GaN", "defect": "O on a site of N paired with an interstitial N", "symbol": "O_N–N_i", "method": "Plane-wave PAW DFT, in a supercell of 156 sites with one k-point away from Γ, Gaussian smearing of 0.01 eV and no symmetry, at 0 K and without vibrations, dispersion or spin–orbit coupling. Each charge starts from its own lowest site, structure and spin, which a search of many sites, rebonded shapes and random moves had found in r²SCAN and HSE06, without strain and with an older build. HSE06 relaxed the atoms to 0.005 eV/Å without strain, and to 0.01 at each strain of the series. DD-r²SCAN and r²SCAN each moved the atoms again, without strain. Each method has its own lattice and elastic constants, and its cutoff's middle is 510 eV in HSE06, 570 eV in DD-r²SCAN and 570 eV in r²SCAN. DD-r²SCAN is a dielectric-dependent global hybrid on r²SCAN, whose 18.4% of exact exchange is the inverse of r²SCAN's optical permittivity. G₀W₀ gives only the slope of the host's gap, on r²SCAN's orbitals and lattice and among 6×6×2 k-points, and warned that its gap or screening isn't converged. Each relaxed cell was searched for lower electronic states. A strained one starts from the unstrained structure and magnetic order, so another form may come lower under strain. Dipoles come from the stress less the perfect supercell's, averaged over the defect's own symmetry.", "known_error": "Against measurements, and as a share of their mean size, HSE06 missed the volumes of 12 dopants in Si, Ge, GaAs and diamond by 20% on average, the pressure shifts of 16 levels in Si, Ge, GaAs and InP by 19%, and the traceless dipoles of 6 defects in Si and diamond by 26%, with every clear sign right. Most of those levels' shifts are largely the band's own. No other host was checked, and so no oxide or nitride.", "definitions": "Strain and stress are positive in tension. The conventional cell's a lies along x and its b in the plane of x and y, and tensors are listed as xx, yy, zz, yz, xz and xy. The elastic dipole is minus the formation energy's slope in the strain, with the atoms' chemical potentials fixed. The relaxation volume is that energy's slope in the pressure, where 1 Å³ is 6.24 meV/GPa. It's the crystal's change of volume at a fixed number of sites. An atom's listed neighbours are only its nearest, and may leave out bonds that are over about a tenth longer. Under biaxial strain the crystal is a film on the named plane with a free face, and under uniaxial stress a bar along the named direction with free sides, both by linear elasticity. Slopes are for the printed orientation under each equivalent plane or direction. The series takes at each sign the one that lowers the energy most, as if the defect could turn. The values hold only for the printed form and its copies under the host's symmetry. Any form on an unlike site or along an unlike bond (basal instead of along c, or the reverse) wasn't strained, though it can lie close in energy and have slopes of the other sign.", "notes": ["By the search it can also take the charge -2 and +1, at which it wasn't strained.", "At a biaxial strain of +1% in HSE06, the charge 0 may have changed its form, as an atom moved 0.22 Å and its energy is 15 meV lower than the stresses account for."], "host_crystal": {"space_group": "P6_3mc", "a_b_c_Å": {"HSE06": [3.185, 3.185, 5.178], "DD-r²SCAN": [3.171, 3.171, 5.157], "r²SCAN": [3.184, 3.184, 5.184]}, "volume_per_atom_Å3": {"HSE06": 11.37, "DD-r²SCAN": 11.23, "r²SCAN": 11.38}, "bulk_modulus_GPa": {"HSE06": 199, "DD-r²SCAN": 209, "r²SCAN": 196}, "elastic_constants_in_HSE06_GPa": {"C11": 368, "C12": 134, "C13": 96, "C33": 402, "C44": 101, "C66": 117}, "band_gap_eV": {"HSE06": 3.22, "DD-r²SCAN": 3.81, "r²SCAN": 2.37}, "gap_under_pressure_meV_per_GPa": {"HSE06": 38.6, "DD-r²SCAN": 37.6, "r²SCAN": 35.7, "G₀W₀": 46.2}}, "states": [{"charge": 0, "net_spin_μB": 0, "structure_in_HSE06": {"point_group_within_0.1_Å": "m", "in_words": "One O lies between the sites, with 1 N at 1.43 Å and 2 Ga at 1.81 to 1.94 Å. One N has 1 O at 1.43 Å and 2 Ga at 1.89 Å, and lies 0.54 Å from a site of N, which in the perfect crystal has 4 neighbours at a mean 1.95 Å. The host's other largest moves are Ga by 0.45 Å.", "nearest_atoms_Å": ["N -0.34 0.19 0.60", "O 0.34 -0.19 -0.60", "Ga -0.17 0.10 -2.32", "Ga -0.24 2.07 0.82", "Ga -1.91 -0.83 0.82", "Ga 1.50 -0.87 0.80"]}, "Bader_charges_and_volumes_in_HSE06": "O -0.97 e and 10.3 Å³; N -1.00 e and 11.1 Å³; the perfect host's Ga +1.69 e and 9.1 Å³; the perfect host's N -1.69 e and 13.7 Å³", "elastic_dipole_eV": {"HSE06": [11.2, 8.4, 19.1, 0.3, -0.5, -2.4], "DD-r²SCAN": [11.5, 8.7, 19.7, 0.3, -0.6, -2.4], "r²SCAN": [11.0, 8.3, 19.3, 0.2, -0.4, -2.4]}, "relaxation_volume_Å3": {"HSE06": 10.4, "DD-r²SCAN": 10.2, "r²SCAN": 10.5}, "slopes_of_the_formation_energy": {"meV_per_%_of_biaxial_strain": {"(0 0 1)": {"HSE06": -105, "DD-r²SCAN": -106, "r²SCAN": -101}}, "meV_per_%_of_strain_under_uniaxial_stress": {"[1 0 0], [0 1 0]": {"HSE06": -54, "DD-r²SCAN": -54, "r²SCAN": -52}, "[1 1 0]": {"HSE06": 1, "DD-r²SCAN": 2, "r²SCAN": 2}}}}], "agreement_of_the_methods": "Each of the defect's volumes and slopes has 3 methods. Of the 3 that aren't close to zero, they agree on every sign, and their range is a median 4% of the largest size.", "series_in_HSE06": {"hydrostatic_pressure": {"volume_change_%": [-1.5, 0.0, 1.5], "pressure_GPa": [3.09, 0.0, -2.88], "band_gap_eV": [3.341, 3.225, 3.11], "charge_0": {"change_in_formation_energy_meV": [197, 0, -190], "mean_distance_from_O_to_its_1_nearest_N_Å": [1.43, 1.433, 1.436], "mean_distance_from_N_to_its_1_nearest_O_Å": [1.43, 1.433, 1.436]}}, "biaxial_strain_on_(0 0 1)": {"strain_%": [-2.0, -1.0, 0.0, 1.0, 2.0], "stress_GPa": [-9.77, -4.71, 0.0, 4.37, 8.4], "volume_change_per_unit_strain": 1.52, "band_gap_eV": [3.321, 3.282, 3.225, 3.094, 2.944], "charge_0": {"change_in_formation_energy_meV": [149, 86, 0, -180, -415], "mean_distance_from_O_to_its_1_nearest_N_Å": [1.422, 1.428, 1.433, 1.428, 1.428], "mean_distance_from_N_to_its_1_nearest_O_Å": [1.422, 1.428, 1.433, 1.428, 1.428]}}, "uniaxial_stress_along_[1 0 0]_unless_another_is_named": {"strain_%": [-1.0, 0.0, 1.0], "stress_GPa": [-3.15, 0.0, 3.02], "volume_change_per_unit_strain": 0.52, "band_gap_eV": [3.206, 3.225, 3.166], "charge_0": {"direction": ["[1 1 0]", null, "[1 0 0]"], "change_in_formation_energy_meV": [-2, 0, -67], "mean_distance_from_O_to_its_1_nearest_N_Å": [1.432, 1.433, 1.431], "mean_distance_from_N_to_its_1_nearest_O_Å": [1.432, 1.433, 1.431]}}}, "run_times": ["HSE06 relaxation and search for lower states of the perfect supercell, in the DFT code (156 atoms): 30 s on one H200.", "HSE06 relaxation and search for lower states, in the DFT code, 2 runs (157 atoms): 29 s each on one H200.", "HSE06 relaxations and searches for lower states under strain of the perfect supercell, in the DFT code, 3 runs (156 atoms): 46 to 88 s each on one H200.", "HSE06 relaxations and searches for lower states under strain of the perfect supercell, in the DFT code (156 atoms): 52 s on one H100.", "HSE06 relaxations and searches for lower states under strain, in the DFT code (157 atoms): 178 s on one H200.", "DD-r²SCAN relaxation and search for lower states of the perfect supercell, in the DFT code (156 atoms): 40 s on one H200.", "DD-r²SCAN relaxation and search for lower states, in the DFT code (157 atoms): 36 s on one H200.", "r²SCAN relaxation and search for lower states of the perfect supercell, in the DFT code (156 atoms): 181 s on 8 vCPUs (AMD EPYC).", "r²SCAN relaxation and search for lower states, in the DFT code (157 atoms): 358 s on 8 vCPUs (Intel Xeon)."]}